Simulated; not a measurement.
{"formula": "Sr2Mo2N5", "space_group": "Pmm2", "property": "plasma frequency and Fermi velocity", "method": {"name": "r²SCAN", "program": "The DFT code and BoltzTraP2 26.3.1", "known_error": "In our tests on 28 metals, its plasma frequencies missed the measured ones by 13% in the median and were mostly too high, most of all in the magnets Fe and FeSn, at 1.7 and 2.6 times the measured."}, "notes": ["BoltzTraP2 interpolated the bands from 245 irreducible k-points. The sums over the Fermi surface are at 300 K, without spin–orbit coupling. The plasma frequency is Drude's, unscreened. All electrons are taken to have one mean free path λ, which isn't calculated. Correlations that make electrons heavier are left out."], "structure": {"cell": {"a": 3.521, "b": 7.743, "c": 5.081}, "sites": [["Sr", "1a", 0, 0, 0], ["Sr", "1b", 0, 0.5, 0.0665], ["Mo", "2h", 0.5, 0.2364, 0.5294], ["N", "1c", 0.5, 0, 0.6269], ["N", "2g", 0, 0.3038, 0.6509], ["N", "2h", 0.5, 0.2509, 0.1814]], "relaxed_in": "r²SCAN", "starting_structure": "a guess, made by putting other elements into another crystal's structure, and relaxing or resizing it with learned potentials"}, "values": {"plasma_frequency_eV": 2.14, "rms_fermi_velocity_1e5_m_per_s": 3.12, "resistivity_times_mean_free_path_1e-16_ohm_m2": 36.4, "lowest_plasma_frequency_eV": 1.75, "highest_plasma_frequency_eV": 2.44, "resistivity_times_mean_free_path_along_best_axis_1e-16_ohm_m2": 32.5, "resistivity_times_mean_free_path_along_worst_axis_1e-16_ohm_m2": 41.3}, "ground_state": {"method": "r²SCAN", "program": "dft", "energy_above_hull_meV_per_atom": 0, "magnetic_order": "none"}, "notes_on_the_results": {"notes": ["The plasma frequency is 2.44 eV along b, 2.18 along a and 1.75 along c, with a root mean square of 2.14. On their own k-mesh, these sums have 0.28 states per eV and atom at the Fermi level.", "The resistivity times λ is 32.5 × 10⁻¹⁶ Ω m² along b, 36.5 along c and 41.3 along a, with a harmonic mean of 36.4."]}, "run_times": {"this_property": ["r²SCAN single point with band energies (9 atoms, 324 k-points, bands at 108 k-points): 33 s on 4 vCPUs (AMD EPYC).", "r²SCAN single point with band energies, 2 runs (9 atoms, 324 k-points): 10 s (bands at 245 k-points) and 11 s (bands at 320 k-points) on 16 vCPUs (AMD EPYC).", "BoltzTraP2, band interpolation and Boltzmann transport, 2 runs (9 atoms, 2 bands): 3 s (108 irreducible k-points) and 3 s (245 irreducible k-points) on 4 vCPUs (AMD EPYC).", "Together these used 8.2 vCPU-minutes."]}}